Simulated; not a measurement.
{"series": "Wet etching by peracetic acid with HF, as an oxidant, with 3 further water molecules: Si–H, with H or OH on the centre", "what_changes": "the number of OH groups on the centre", "about": "These values are gathered from the members' own records, and the series may have further members that aren't given here. A pair of members is compared in the methods that have both. The methods disagree on it if two put it in opposite orders, each by more than any stated margin, and it's otherwise too close to tell if one is within that margin. Signs are counted likewise. A percentage is null where the mean size is within the margin. Agreement between methods doesn't show that they're right.", "quantities": [{"quantity": "the free-energy barrier at 25 °C, in kJ/mol, as the largest rise from the separate reactants, their complex or an intermediate", "methods_and_checks": ["Each cluster is a free molecule, whose name gives the bond that breaks after a dash, or as atoms 1 and 2 of its SMILES, and one step's rate isn't a film's etch rate. The functionals' values are def2-TZVPD single points by PySCF 2.15.1, in SMD water unless another continuum is named, on B3LYP-D4's structures, which a learned potential proposed, and with B3LYP-D4's vibrations. Any CCSD(T) is Psi4 1.11's DLPNO, with MP2's correction to the basis limit and ωB97M-V's solvation. The separate reactants are the cluster alone, and the etchant with its waters, each at 1 mol/L but for water, which is pure. Every method's barrier is along the path whose top is the lowest found by ωB97M-V, though it may start from a minimum beside that path, and every method's highest free energy is on that same path, which needn't be the lowest by the other methods. These calculations missed their check against measurements. ωB97M-V's barriers are 13 kJ/mol (17%) off on average for molecules in water, and order 49 of 53 clearly different pairs rightly, but its differences are about as far off as the measured ones are large. Against films' etch rates it's 27 kJ/mol (30%) off for Si, Ge and their compounds, and 44 (54%) too low for metals' oxides. It orders only 24 of 35 clear pairs of films rightly, and wrongly makes nitride faster than silica in dilute HF, and Ge slower than Si in H₂O₂.", "In our oxidations by peroxides, ωB97M-V is on average 14 kJ/mol (about 12% of the barrier) above CCSD(T) at 100 highest saddles whose O–O is over 1.7 Å, by up to 49, but on average level with it at 292 shorter ones. So a barrier with a long O–O is probably too high, and its choice between two mechanisms with unlike O–O lengths is unreliable.", "The products' complex is the lowest oxidised form that was found, which may lie further steps beyond the last saddle.", "The etchant's parts start together, and the cost of bringing them together from a dilute bath is left out."], "members": [{"member": "SiH₃–H", "note": "Oxidation in one step. Its zero leaves out the coming together of C₂H₄O₃ and HF from a dilute bath, whose free energy is +7 kJ/mol by ωB97M-V at 1 mol/L, from three waters round each.", "ωB97M-V": 139.7, "PBE0-D3(BJ)": 116.0, "r²SCAN-D4": 84.9, "LC-ωPBE-D3(BJ)": 154.0, "CCSD(T)": 136.4, "ωB97M-V in C-PCM": 151.1}, {"member": "Si(OH)₃–H", "note": "Oxidation in several steps. Its zero leaves out the coming together of C₂H₄O₃ and HF from a dilute bath, whose free energy is +7 kJ/mol by ωB97M-V at 1 mol/L, from three waters round each.", "ωB97M-V": 103.3, "PBE0-D3(BJ)": 80.2, "r²SCAN-D4": 53.4, "LC-ωPBE-D3(BJ)": 119.0, "ωB97M-V in C-PCM": 108.2}], "agreement": {"margin": 4.0, "all methods": {"on_each_member's_sign": {"agree": 2, "disagree": 0}, "on_each_pair's_order": {"agree": 1, "disagree": 0}}, "PBE0-D3(BJ) against ωB97M-V": {"on_each_member's_sign": {"agree": 2, "disagree": 0}, "on_each_pair's_order": {"agree": 1, "disagree": 0}, "mean_difference": -23.4, "mean_absolute_difference_as_percent_of_the_mean_size": 19.3, "mean_absolute_difference_in_changes_between_members_as_percent_of_their_mean_size": 1.6}, "r²SCAN-D4 against ωB97M-V": {"on_each_member's_sign": {"agree": 2, "disagree": 0}, "on_each_pair's_order": {"agree": 1, "disagree": 0}, "mean_difference": -52.3, "mean_absolute_difference_as_percent_of_the_mean_size": 43.1, "mean_absolute_difference_in_changes_between_members_as_percent_of_their_mean_size": 13.5}, "LC-ωPBE-D3(BJ) against ωB97M-V": {"on_each_member's_sign": {"agree": 2, "disagree": 0}, "on_each_pair's_order": {"agree": 1, "disagree": 0}, "mean_difference": 15.0, "mean_absolute_difference_as_percent_of_the_mean_size": 12.3, "mean_absolute_difference_in_changes_between_members_as_percent_of_their_mean_size": 3.8}, "ωB97M-V in C-PCM against ωB97M-V": {"on_each_member's_sign": {"agree": 2, "disagree": 0}, "on_each_pair's_order": {"agree": 1, "disagree": 0}, "mean_difference": 8.15, "mean_absolute_difference_as_percent_of_the_mean_size": 6.7, "mean_absolute_difference_in_changes_between_members_as_percent_of_their_mean_size": 17.9}}}, {"quantity": "the path's highest free energy above the separate reactants at 25 °C, in kJ/mol", "methods_and_checks": ["Each cluster is a free molecule, whose name gives the bond that breaks after a dash, or as atoms 1 and 2 of its SMILES, and one step's rate isn't a film's etch rate. The functionals' values are def2-TZVPD single points by PySCF 2.15.1, in SMD water unless another continuum is named, on B3LYP-D4's structures, which a learned potential proposed, and with B3LYP-D4's vibrations. Any CCSD(T) is Psi4 1.11's DLPNO, with MP2's correction to the basis limit and ωB97M-V's solvation. The separate reactants are the cluster alone, and the etchant with its waters, each at 1 mol/L but for water, which is pure. Every method's barrier is along the path whose top is the lowest found by ωB97M-V, though it may start from a minimum beside that path, and every method's highest free energy is on that same path, which needn't be the lowest by the other methods. These calculations missed their check against measurements. ωB97M-V's barriers are 13 kJ/mol (17%) off on average for molecules in water, and order 49 of 53 clearly different pairs rightly, but its differences are about as far off as the measured ones are large. Against films' etch rates it's 27 kJ/mol (30%) off for Si, Ge and their compounds, and 44 (54%) too low for metals' oxides. It orders only 24 of 35 clear pairs of films rightly, and wrongly makes nitride faster than silica in dilute HF, and Ge slower than Si in H₂O₂.", "In our oxidations by peroxides, ωB97M-V is on average 14 kJ/mol (about 12% of the barrier) above CCSD(T) at 100 highest saddles whose O–O is over 1.7 Å, by up to 49, but on average level with it at 292 shorter ones. So a barrier with a long O–O is probably too high, and its choice between two mechanisms with unlike O–O lengths is unreliable.", "The products' complex is the lowest oxidised form that was found, which may lie further steps beyond the last saddle.", "The etchant's parts start together, and the cost of bringing them together from a dilute bath is left out."], "members": [{"member": "SiH₃–H", "ωB97M-V": 139.7, "PBE0-D3(BJ)": 116.0, "r²SCAN-D4": 84.9, "LC-ωPBE-D3(BJ)": 154.0, "CCSD(T)": 136.4, "ωB97M-V in C-PCM": 151.1}, {"member": "Si(OH)₃–H", "ωB97M-V": 103.3, "PBE0-D3(BJ)": 80.2, "r²SCAN-D4": 53.4, "LC-ωPBE-D3(BJ)": 119.0, "ωB97M-V in C-PCM": 108.2}], "agreement": {"margin": 4.0, "all methods": {"on_each_member's_sign": {"agree": 2, "disagree": 0}, "on_each_pair's_order": {"agree": 1, "disagree": 0}}, "PBE0-D3(BJ) against ωB97M-V": {"on_each_member's_sign": {"agree": 2, "disagree": 0}, "on_each_pair's_order": {"agree": 1, "disagree": 0}, "mean_difference": -23.4, "mean_absolute_difference_as_percent_of_the_mean_size": 19.3, "mean_absolute_difference_in_changes_between_members_as_percent_of_their_mean_size": 1.6}, "r²SCAN-D4 against ωB97M-V": {"on_each_member's_sign": {"agree": 2, "disagree": 0}, "on_each_pair's_order": {"agree": 1, "disagree": 0}, "mean_difference": -52.3, "mean_absolute_difference_as_percent_of_the_mean_size": 43.1, "mean_absolute_difference_in_changes_between_members_as_percent_of_their_mean_size": 13.5}, "LC-ωPBE-D3(BJ) against ωB97M-V": {"on_each_member's_sign": {"agree": 2, "disagree": 0}, "on_each_pair's_order": {"agree": 1, "disagree": 0}, "mean_difference": 15.0, "mean_absolute_difference_as_percent_of_the_mean_size": 12.3, "mean_absolute_difference_in_changes_between_members_as_percent_of_their_mean_size": 3.8}, "ωB97M-V in C-PCM against ωB97M-V": {"on_each_member's_sign": {"agree": 2, "disagree": 0}, "on_each_pair's_order": {"agree": 1, "disagree": 0}, "mean_difference": 8.15, "mean_absolute_difference_as_percent_of_the_mean_size": 6.7, "mean_absolute_difference_in_changes_between_members_as_percent_of_their_mean_size": 17.9}}}]}